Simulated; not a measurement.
{"reaction": "In(CH3)3 + SiF2 → In(SiF2CH3)(CH3)2", "what": "Insertion in the gas: SiF2 inserts into the In–CH3 bond.", "about": "One reaction of two uncharged molecules in the gas. The first is a precursor for atomic layer or chemical vapour deposition, a fragment of one or the product of its earlier exchanges, and the other a co-reactant, etchant, by-product or radical that it may meet. Such reactions run where doses overlap, and are only analogues of those on a surface. The reaction was listed by rule, so the same pair may react faster in another way, and its molecules may never have been made. Each is taken as a monomer, though some, such as BH3 and many of Al's, dimerise. Formulas show which atoms are joined, and no multiple bonds.", "method": {"program": "PySCF 2.15.1, in Gaussian basis sets with density fitting. Elements beyond Kr have scalar-relativistic core potentials, and lighter ones no relativity.", "search": "The learned potential OrbMol-v2 searched each molecule's shapes, conformers and spins. It sought the path from random guesses with the bonds half made, and by drawing the free molecules together, and followed each saddle down on both sides. Isomers of one complex are taken to interconvert freely.", "structures": "The lowest few forms of each molecule and the lowest path's saddles were relaxed in ωB97X-D3(BJ), in def2-TZVP with def2-SVP on C and H. So were that path's intermediates, and the reactants' complex and the deepest one where the potential binds them by over 34 kJ/mol, in one whole spin. That functional also gave the harmonic vibrations (by finite differences), the dipoles, the Mayer bond orders and the Hirshfeld charges, whose free atoms are spherical, spin-restricted Hartree–Fock ones.", "energies": "Single points on those structures in def2-TZVPD, with no counterpoise correction. ωB97M-V is the main method, and each molecule has the spin that is lowest in it. Open shells are unrestricted, and so is a singlet saddle, pair's complex or molecule with a partly filled d shell, where ωB97X-D3(BJ) finds that lower. Those states were tested for stability only in that functional, from which the others start. The d⁰ molecules of Cr, Ru and Os were tested too, unless a doubt says otherwise, but are taken as open shells only where all four functionals prefer that by 8 kJ/mol or more, since exact exchange favours it. Other singlet molecules are restricted and untested. r²SCAN has no exact exchange, and usually puts barriers too low. Spin–orbit coupling is left out, but for the levels of free O, OH and halogen atoms, which are from separate first-order PBE0 runs in our DFT code.", "CCSD(T)": "On restricted Hartree–Fock orbitals with a frozen core, in def2-TZVPP, plus MP2's change on going to def2-QZVPP. It isn't extrapolated to a complete basis. Transition metals' outer s and p shells, and the d shells of Ga to Br and In to I, are correlated in these valence bases with no counterpoise correction, which overbinds their saddles and complexes (by up to 26 kJ/mol, or 39%, in a few tests in MP2).", "thermal_terms": "Ideal gases at 1 bar, of rigid rotors with unscaled harmonic vibrations, each in one conformer. The entropy of modes under about 100 cm⁻¹ is damped by Grimme's formula. All the methods share these terms.", "rates": "Transition-state theory from the free reactants over each saddle, with Eckart's tunnelling. That is in series with their meeting, as hard spheres 5 Å across, and with the products' parting, by detailed balance with such a meeting (or for a single product, with its falling apart at kT/h). They're forward rates, in the limit of high pressure, with any complex in a steady state. An error of 10 kJ/mol changes one eightfold at 300 °C. The shared entropies' error can be tenfold too, and isn't in the spread."}, "known_errors": ["Against measurements on small molecules, ωB97M-V missed three of our five marks. Its reaction enthalpies are off by 7 kJ/mol on average (8%) in 27 cases with no transition metal, which passed, and by 20 (24%) in 14 with one, which missed. Its 16 rates of abstraction are off threefold on average, which passed. Its 12 other rates are off twentyfold, and their changes between like cases by 106%, which missed. The worst are its only two of transition metals: Ti(NMe2)4 with NH3 is ten million times too slow, for no known reason, and Fe(CO)4 with H2, which changes spin, 20,000 times too fast. Its 20 activation energies are off by 7 kJ/mol (42%), which missed. In that order CCSD(T), which lacks that Ti case, is off by 6%, 16%, elevenfold, eightfold and 21%. Four more cases have no calculated rate. Nearly all the rates are of silanes and germanes, and none is of Mo, W, Ru, Rh or Ir, nor of an exchange between centres, a silylation, an addition to an oxo or a transfer of O.", "In 47 random cases with a rate, most of them small, a separate search from other random starts gave one over ten times higher in 1 (2%), by 300,000 times, and over ten times lower in 2.", "DFT refines only the potential's lowest saddle for a stage, unless that fails. "], "molecules": {"In(CH3)3": {"spin": "singlet", "reacting_bonds": ["In–C 2.15 Å, order 1.03"], "charges_e": ["In +0.60"], "dipole_D": 0.01, "symmetry_number": 6}, "SiF2": {"spin": "singlet", "dipole_D": 1.09, "symmetry_number": 2}, "In(SiF2CH3)(CH3)2": {"spin": "singlet", "reacting_bonds": ["In–Si 2.56 Å, order 0.90", "Si–C 1.86 Å, order 1.12"], "charges_e": ["In +0.51", "Si +0.34"], "dipole_D": 2.42, "symmetry_number": 1}}, "the_parted_bond_in_the_product": "In–C 3.82 Å, order 0.00", "reaction_enthalpy_at_298_K_kJ_mol": {"ωB97M-V": -167.6, "PW6B95-D3(BJ)": -179.1, "PBE0-D3(BJ)": -194.2, "r²SCAN-D4": -198.3, "CCSD(T)": -174.6, "range": "30.7 kJ/mol, 17% of their mean size", "signs": "agree"}, "of_which_zero_point_kJ_mol": 9.9, "reaction_entropy_at_298_K_J_mol_K": -157.8, "ωB97M-V_reaction_free_energy_at_1_bar_kJ_mol": {"100 °C": -108.2, "200 °C": -91.9, "300 °C": -75.7, "400 °C": -59.6}, "paths": [{"whole_spin": "singlet", "tries": 64, "path": "The lowest found. A lower one may exist.", "stages": [{"no_barrier": "On the potential the free reactants can fall together into the product with no barrier. ωB97X-D3(BJ) single points at 20 places on that approach, from +2 to -215 kJ/mol over those molecules in their lowest spins, show none over 4 kJ/mol, though one between two of them wouldn't show, and that functional and basis tend to bind more than ωB97M-V does."}]}], "rates": {"no_saddle": "The methods enter only by the reaction's free energy, so their agreement says nothing of the rate's error.", "°C": [100, 200, 300, 400], "log10_rate_constant_cm3_per_molecule_and_s": {"hard spheres": [-9.5, -9.4, -9.4, -9.4]}, "ωB97M-V_log10_chance_per_collision": [0.0, 0.0, 0.0, 0.0], "ωB97M-V_limited_at_300_°C_by": "the reactants' meeting, so this is only a ceiling, and the need to line up can make the real rate far lower"}, "doubts": ["A single product has to lose its energy in collisions, so at a reactor's low pressure the rate can be far lower, or the product may fall apart in another way."], "run_times": ["search over shapes, conformers and spins, with the learned potential OrbMol-v2, 3 runs (3 to 16 atoms): 10 to 31 s each on 4 vCPUs (AMD EPYC).", "ωB97X-D3(BJ) relaxations and vibrations, and single points in four functionals, in PySCF, 2 runs (3 to 13 atoms): 40 to 356 s each on 4 vCPUs (AMD EPYC).", "ωB97X-D3(BJ) relaxations and vibrations, and single points in four functionals, in PySCF (16 atoms): 863 s on 8 vCPUs (Intel Xeon).", "search for a reaction's path, with the learned potential OrbMol-v2 (16 atoms): 352 s on 16 vCPUs (AMD EPYC).", "ωB97X-D3(BJ) single points along a path, in PySCF (16 atoms): 164 s on 8 vCPUs (AMD EPYC).", "CCSD(T) in a triple-zeta basis, and MP2 in that and a quadruple-zeta one, in PySCF (13 atoms): 517 s on 8 vCPUs (AMD EPYC).", "CCSD(T) in a triple-zeta basis, and MP2 in that and a quadruple-zeta one, in PySCF (3 atoms): 43 s on 4 vCPUs (AMD EPYC).", "CCSD(T) in a triple-zeta basis, and MP2 in that and a quadruple-zeta one, in PySCF (16 atoms): 2,065 s on 32 vCPUs (AMD EPYC)."]}